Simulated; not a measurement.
{"material": "amorphous La₄₉Si₃₉Al₁₂ oxynitride with 31% N", "family": "silicate, aluminate and oxynitride glasses", "design": {"Al": 12, "Mg": 0, "Sr": 0, "La": 49, "Y": 0, "Sc": 0, "Ta": 0, "Ti": 0, "nitrogen": 31}, "nominal_atomic_percent": {"La": 19.86, "Si": 15.8, "Al": 4.86, "O": 41.04, "N": 18.44}, "method": "One small cell of this glass, which a learned potential quenched from the melt. r²SCAN in the DFT code relaxed the atoms without spin, in a cell whose volume the potential had set, and HSE06 was run on the result. A gap lies between a cell's highest filled and lowest empty levels at Γ, so tail and defect states count. The formation energy is from the elements' crystals and O₂ and N₂ molecules, with no correction. The quench is many orders of magnitude faster than any real melt's, and the glass has no hydrogen or pores, so a deposited film may be denser or lighter. This composition may crystallise, unmix or lose nitrogen when it is really melted.", "check_against_measurements": "None of these values has been checked against measurements.", "atoms_in_the_cell": {"Al": 4, "La": 15, "N": 15, "O": 32, "Si": 13}, "shows_crystalline_order": false, "formation_energy_ev_per_atom": -2.7, "r2scan_gap_ev": 3.282, "hse06_gap_ev": 4.245, "relaxation": {"converged": true, "steps": 9, "energy_change_ev": -0.162, "largest_force_left_ev_per_angstrom": 0.022}, "structure_from_the_learned_potential": {"cubic_cell_side_angstrom": 10.466, "positions_angstrom": {"Al": [[7.402, 0.251, 7.476], [1.444, 10.069, 8.29], [2.226, 7.505, 9.474], [9.504, 10.263, 6.202]], "La": [[5.7, 2.74, 10.301], [9.529, 2.444, 8.853], [5.725, 4.998, 3.105], [2.545, 2.136, 6.235], [1.671, 9.254, 4.638], [0.133, 5.734, 6.256], [5.142, 1.151, 3.17], [8.511, 9.269, 2.666], [1.742, 4.737, 1.431], [9.557, 2.532, 4.533], [9.682, 7.133, 10.15], [7.09, 7.47, 5.987], [4.033, 6.075, 6.217], [5.595, 7.184, 10.136], [6.106, 3.012, 6.352]], "N": [[2.088, 7.55, 2.693], [5.628, 9.569, 9.749], [7.569, 5.56, 10.343], [4.003, 3.741, 7.559], [8.562, 1.398, 6.522], [6.969, 0.527, 1.36], [0.504, 5.331, 3.601], [3.184, 8.67, 0.139], [1.939, 6.951, 5.425], [3.732, 1.146, 10.447], [8.044, 2.872, 0.625], [1.051, 1.157, 9.208], [3.317, 10.012, 8.172], [9.656, 1.08, 2.213], [8.327, 4.844, 2.61]], "O": [[5.106, 3.109, 1.973], [8.281, 9.227, 7.03], [7.462, 2.087, 3.402], [5.001, 7.204, 4.364], [7.403, 3.719, 8.311], [3.183, 5.209, 3.592], [9.509, 7.237, 2.148], [5.72, 0.414, 6.982], [7.698, 0.693, 9.175], [4.065, 9.283, 2.684], [6.178, 5.035, 5.365], [5.851, 7.346, 1.984], [1.392, 6.489, 0.113], [10.025, 4.604, 0.349], [1.569, 2.164, 1.276], [0.453, 3.449, 6.367], [2.922, 6.115, 8.493], [0.921, 8.413, 8.72], [4.422, 2.498, 4.91], [6.366, 6.229, 8.014], [0.745, 10.364, 6.682], [9.763, 9.684, 4.582], [4.965, 8.309, 6.811], [8.894, 6.602, 4.694], [2.314, 3.538, 9.719], [4.456, 4.891, 10.165], [3.583, 10.326, 5.538], [8.95, 5.939, 7.989], [1.28, 1.507, 3.882], [8.074, 8.852, 0.155], [6.437, 9.266, 3.842], [1.612, 10.076, 2.069]], "Si": [[2.688, 8.781, 1.777], [3.436, 4.546, 8.925], [8.488, 4.48, 0.942], [2.217, 1.864, 10.189], [0.865, 1.091, 2.335], [5.303, 8.268, 3.212], [4.008, 10.056, 9.773], [7.568, 5.311, 8.651], [7.078, 10.134, 10.357], [1.965, 6.306, 3.824], [4.415, 9.832, 6.88], [9.419, 5.989, 3.224], [8.093, 1.73, 1.867]]}}, "structure_relaxed_by_dft": {"cubic_cell_side_angstrom": 10.466, "positions_angstrom": {"Al": [[7.371, 0.248, 7.456], [1.416, 10.071, 8.284], [2.218, 7.511, 9.498], [9.475, 10.296, 6.174]], "La": [[5.741, 2.746, 10.267], [9.523, 2.43, 8.701], [5.729, 4.978, 3.141], [2.539, 2.223, 6.103], [1.66, 9.259, 4.67], [0.114, 5.735, 6.259], [5.136, 1.132, 3.09], [8.499, 9.254, 2.667], [1.751, 4.707, 1.431], [9.534, 2.606, 4.426], [9.682, 7.088, 10.186], [7.073, 7.44, 6.004], [4.025, 6.135, 6.253], [5.642, 7.194, 10.19], [6.099, 2.993, 6.356]], "N": [[2.066, 7.576, 2.741], [5.609, 9.566, 9.744], [7.558, 5.512, 10.408], [3.961, 3.819, 7.481], [8.523, 1.426, 6.528], [7.004, 0.479, 1.338], [0.487, 5.338, 3.632], [3.183, 8.662, 0.159], [1.941, 6.943, 5.446], [3.725, 1.146, 10.414], [8.071, 2.855, 0.607], [1.03, 1.161, 9.191], [3.283, 9.961, 8.186], [9.687, 1.1, 2.241], [8.332, 4.773, 2.687]], "O": [[5.153, 3.114, 1.927], [8.251, 9.243, 6.986], [7.479, 2.035, 3.36], [5.035, 7.186, 4.371], [7.312, 3.71, 8.33], [3.168, 5.21, 3.586], [9.464, 7.214, 2.142], [5.678, 0.466, 7.021], [7.712, 0.662, 9.148], [4.116, 9.256, 2.674], [6.219, 5.036, 5.409], [5.935, 7.35, 2.034], [1.399, 6.47, 0.125], [10.037, 4.662, 0.481], [1.588, 2.171, 1.254], [0.437, 3.454, 6.355], [2.917, 6.14, 8.493], [0.903, 8.417, 8.756], [4.474, 2.526, 4.817], [6.43, 6.272, 8.07], [0.706, 10.361, 6.687], [9.764, 9.702, 4.567], [4.991, 8.362, 6.792], [8.856, 6.62, 4.689], [2.311, 3.535, 9.684], [4.446, 4.888, 10.138], [3.563, 10.375, 5.56], [9.0, 5.78, 8.071], [1.293, 1.58, 3.86], [8.034, 8.793, 0.093], [6.445, 9.282, 3.877], [1.679, 10.106, 2.127]], "Si": [[2.71, 8.771, 1.802], [3.425, 4.561, 8.902], [8.488, 4.45, 1.001], [2.21, 1.866, 10.156], [0.9, 1.106, 2.324], [5.345, 8.268, 3.234], [3.989, 10.046, 9.779], [7.561, 5.276, 8.713], [7.079, 10.107, 10.326], [1.957, 6.303, 3.846], [4.388, 9.863, 6.893], [9.402, 5.981, 3.235], [8.116, 1.692, 1.823]]}}, "run_times": ["a learned potential's quench at 7 K/ps in LAMMPS, 4 melts to a run, 4 runs (400 to 402 atoms): 2,794 to 3,921 s each on 4 vCPUs (AMD EPYC, Intel Xeon).", "a learned potential's quench of 6 small cells in LAMMPS (79 atoms): 232 s on 4 vCPUs (AMD EPYC).", "r²SCAN relaxation, 6 runs (79 atoms): 39 to 70 s each on 16 vCPUs (AMD EPYC, Intel Xeon).", "r²SCAN single point, 6 runs (79 atoms): 7 to 19 s each on 16 vCPUs (AMD EPYC, Intel Xeon).", "HSE06 single point, 6 runs (79 atoms): 16 to 37 s each on 16 vCPUs (AMD EPYC, Intel Xeon)."]}